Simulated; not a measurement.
{"series": "NH₂ replaced by Br, on AlN(0001), with NH₂ on three in four of the top Al atoms and NH₃ on the rest", "what_changes": "the coverage", "about": "These values are gathered from the members' own records, and the series may have further members that aren't given here. A pair of members is compared in the methods that have both. The methods disagree on it if two put it in opposite orders, each by more than any stated margin, and it's otherwise too close to tell if one is within that margin. Signs are counted likewise. A percentage is null where the mean size is within the margin. Agreement between methods doesn't show that they're right.", "quantities": [{"quantity": "the mean energy of NH₂(surface) + HBr(g) → Br(surface) + NH₃(g), in eV", "methods_and_checks": ["r²SCAN+rVV10, on the lowest structures that a search on learned potentials and DFT's relaxations found. A mean or a change counts from the starting surface. RPBE, rev-vdW-DF2 and HSE06 are single points on the r²SCAN+rVV10 structures and lattice, and of those only rev-vdW-DF2 has dispersion. The cell keeps the untreated lattice, so a modified layer can be strained. Energies have no zero-point, thermal or spin–orbit terms, and none is a barrier. These values haven't been checked against measurements."], "members": [{"member": "1.0 per nm², or 1/12 for each (1×1) cell of the unreconstructed face", "note": "The added atoms lie on the surface, and break none of its back bonds.", "r²SCAN+rVV10": -0.94, "RPBE": -0.78, "rev-vdW-DF2": -0.87, "HSE06": -0.9}, {"member": "3.0 per nm², or 1/4 for each (1×1) cell of the unreconstructed face", "note": "Back bonds broken in the cell, besides those of the atoms that were exchanged: 3. Added atoms that lie beneath a neighbour: 0. Atoms other than H, N, O, S and halogens that lie over 1.2 Å from the starting places that they best match: 1 Al (up to 5.5 Å; 1 lifted by over 1.5 Å, and at most 2.7). New bonds to the starting surface's terminal groups aren't counted, though those can take part. The starting surface had 2 NH₃ more.", "r²SCAN+rVV10": -0.89, "RPBE": -0.97, "rev-vdW-DF2": -0.84, "HSE06": -0.95}, {"member": "6.0 per nm², or 1/2 for each (1×1) cell of the unreconstructed face", "note": "Back bonds broken in the cell, besides those of the atoms that were exchanged: 3. Added atoms that lie beneath a neighbour: 0. Atoms other than H, N, O, S and halogens that lie over 1.2 Å from the starting places that they best match: 1 Al (up to 5.7 Å; 1 lifted by over 1.5 Å, and at most 2.8). New bonds to the starting surface's terminal groups aren't counted, though those can take part. The starting surface had 2 NH₃ more.", "r²SCAN+rVV10": -0.7, "RPBE": -0.66, "rev-vdW-DF2": -0.65, "HSE06": -0.71}, {"member": "9.0 per nm², or 3/4 for each (1×1) cell of the unreconstructed face", "note": "Back bonds broken in the cell, besides those of the atoms that were exchanged: 3. Added atoms that lie beneath a neighbour: 0. Atoms other than H, N, O, S and halogens that lie over 1.2 Å from the starting places that they best match: 1 Al (up to 4.6 Å; 1 lifted by over 1.5 Å, and at most 3.9). New bonds to the starting surface's terminal groups aren't counted, though those can take part. The starting surface had 2 NH₃ more.", "r²SCAN+rVV10": -0.41, "RPBE": -0.49, "rev-vdW-DF2": -0.4, "HSE06": -0.43}], "agreement": {"margin": 0.03, "all methods": {"on_each_member's_sign": {"agree": 4, "disagree": 0}, "on_each_pair's_order": {"agree": 5, "disagree": 1}}, "RPBE against r²SCAN+rVV10": {"on_each_member's_sign": {"agree": 4, "disagree": 0}, "on_each_pair's_order": {"agree": 5, "disagree": 1}, "mean_difference": 0.01, "mean_absolute_difference_as_percent_of_the_mean_size": 12.2, "mean_absolute_difference_in_changes_between_members_as_percent_of_their_mean_size": 47.2}, "rev-vdW-DF2 against r²SCAN+rVV10": {"on_each_member's_sign": {"agree": 4, "disagree": 0}, "on_each_pair's_order": {"agree": 5, "disagree": 0, "too_close_to_tell": 1}, "mean_difference": 0.045, "mean_absolute_difference_as_percent_of_the_mean_size": 6.1, "mean_absolute_difference_in_changes_between_members_as_percent_of_their_mean_size": 10.1}, "HSE06 against r²SCAN+rVV10": {"on_each_member's_sign": {"agree": 4, "disagree": 0}, "on_each_pair's_order": {"agree": 5, "disagree": 1}, "mean_difference": -0.0125, "mean_absolute_difference_as_percent_of_the_mean_size": 4.4, "mean_absolute_difference_in_changes_between_members_as_percent_of_their_mean_size": 17.4}}}, {"quantity": "the rise of the vacuum level over the slab's inside, in eV", "methods_and_checks": [{"for": ["1.0 per nm², or 1/12 for each (1×1) cell of the unreconstructed face"], "about": "r²SCAN+rVV10, on the lowest structures that a search on learned potentials and DFT's relaxations found. A mean or a change counts from the starting surface. RPBE, rev-vdW-DF2 and HSE06 are single points on the r²SCAN+rVV10 structures and lattice, and of those only rev-vdW-DF2 has dispersion. The cell keeps the untreated lattice, so a modified layer can be strained. Energies have no zero-point, thermal or spin–orbit terms, and none is a barrier. These values haven't been checked against measurements."}, {"for": ["3.0 per nm², or 1/4 for each (1×1) cell of the unreconstructed face", "6.0 per nm², or 1/2 for each (1×1) cell of the unreconstructed face", "9.0 per nm², or 3/4 for each (1×1) cell of the unreconstructed face"], "about": "r²SCAN+rVV10, on the lowest structures that a search on learned potentials and DFT's relaxations found. A mean or a change counts from the starting surface. RPBE, rev-vdW-DF2 and HSE06 are single points on the r²SCAN+rVV10 structures and lattice, and of those only rev-vdW-DF2 has dispersion. The cell keeps the untreated lattice, so a modified layer can be strained. Energies have no zero-point, thermal or spin–orbit terms, and none is a barrier. These values haven't been checked against measurements. A rebuilt layer's shift of levels depends on the structure that its search ended in, which all the methods share. In 76 such layers a second search moved it by a mean 22% (0.24 eV) in r²SCAN+rVV10, and by up to 2 eV, with a change of sign. It moved 78 plain overlayers' shifts by a mean 4%, and seven of those by 0.05 to 0.5 eV."}], "members": [{"member": "1.0 per nm², or 1/12 for each (1×1) cell of the unreconstructed face", "r²SCAN+rVV10": 0.6, "RPBE": 0.57, "rev-vdW-DF2": 0.57, "HSE06": 0.61}, {"member": "3.0 per nm², or 1/4 for each (1×1) cell of the unreconstructed face", "r²SCAN+rVV10": 1.52, "RPBE": 1.48, "rev-vdW-DF2": 1.46, "HSE06": 1.55}, {"member": "6.0 per nm², or 1/2 for each (1×1) cell of the unreconstructed face", "r²SCAN+rVV10": 2.2, "RPBE": 2.11, "rev-vdW-DF2": 2.08, "HSE06": 2.23}, {"member": "9.0 per nm², or 3/4 for each (1×1) cell of the unreconstructed face", "r²SCAN+rVV10": 3.19, "RPBE": 3.06, "rev-vdW-DF2": 3.02, "HSE06": 3.23}], "agreement": {"margin": 0.03, "all methods": {"on_each_member's_sign": {"agree": 4, "disagree": 0}, "on_each_pair's_order": {"agree": 6, "disagree": 0}}, "RPBE against r²SCAN+rVV10": {"on_each_member's_sign": {"agree": 4, "disagree": 0}, "on_each_pair's_order": {"agree": 6, "disagree": 0}, "mean_difference": -0.0725, "mean_absolute_difference_as_percent_of_the_mean_size": 3.9, "mean_absolute_difference_in_changes_between_members_as_percent_of_their_mean_size": 4.1}, "rev-vdW-DF2 against r²SCAN+rVV10": {"on_each_member's_sign": {"agree": 4, "disagree": 0}, "on_each_pair's_order": {"agree": 6, "disagree": 0}, "mean_difference": -0.095, "mean_absolute_difference_as_percent_of_the_mean_size": 5.1, "mean_absolute_difference_in_changes_between_members_as_percent_of_their_mean_size": 5.7}, "HSE06 against r²SCAN+rVV10": {"on_each_member's_sign": {"agree": 4, "disagree": 0}, "on_each_pair's_order": {"agree": 6, "disagree": 0}, "mean_difference": 0.0275, "mean_absolute_difference_as_percent_of_the_mean_size": 1.5, "mean_absolute_difference_in_changes_between_members_as_percent_of_their_mean_size": 1.1}}}, {"quantity": "the mean energy of NH₂(surface) + HBr(g) → Br(surface) + NH₃(g), with the RPA, in eV", "methods_and_checks": ["r²SCAN+rVV10, as for the other mean energy. The RPA is exact exchange and the random-phase approximation's correlation on PBEsol's orbitals, in the DFT code, as single points without spin on the r²SCAN+rVV10 structures, and rSE adds renormalised single excitations. The slabs have one shifted k-point, or 2×2 where that needed a large correction, and 10 Å or more of vacuum, and the response a cutoff of 200 eV, with the DFT code's own corrections for the mesh and that cutoff. A 2×2 mesh moved three such energies by at most 2%, and six with large corrections by 1 to 22% (about 0.02 eV at most). 400 eV moved three on Si(100) by about 1%. These values haven't been checked against measurements."], "members": [{"member": "1.0 per nm², or 1/12 for each (1×1) cell of the unreconstructed face", "r²SCAN+rVV10": -0.94, "RPA": -0.94, "RPA+rSE": -0.94}, {"member": "3.0 per nm², or 1/4 for each (1×1) cell of the unreconstructed face", "r²SCAN+rVV10": -0.89, "RPA": -0.92, "RPA+rSE": -0.84}, {"member": "6.0 per nm², or 1/2 for each (1×1) cell of the unreconstructed face", "r²SCAN+rVV10": -0.7, "RPA": -0.74, "RPA+rSE": -0.69}, {"member": "9.0 per nm², or 3/4 for each (1×1) cell of the unreconstructed face", "r²SCAN+rVV10": -0.41, "RPA": -0.43, "RPA+rSE": -0.41}], "agreement": {"margin": 0.03, "all methods": {"on_each_member's_sign": {"agree": 4, "disagree": 0}, "on_each_pair's_order": {"agree": 5, "disagree": 0, "too_close_to_tell": 1}}, "RPA against r²SCAN+rVV10": {"on_each_member's_sign": {"agree": 4, "disagree": 0}, "on_each_pair's_order": {"agree": 5, "disagree": 0, "too_close_to_tell": 1}, "mean_difference": -0.0225, "mean_absolute_difference_as_percent_of_the_mean_size": 3.1, "mean_absolute_difference_in_changes_between_members_as_percent_of_their_mean_size": 7.3}, "RPA+rSE against r²SCAN+rVV10": {"on_each_member's_sign": {"agree": 4, "disagree": 0}, "on_each_pair's_order": {"agree": 6, "disagree": 0}, "mean_difference": 0.015, "mean_absolute_difference_as_percent_of_the_mean_size": 2.0, "mean_absolute_difference_in_changes_between_members_as_percent_of_their_mean_size": 9.0}}}, {"quantity": "the energy to take off AlBr₃(g), in eV", "methods_and_checks": ["r²SCAN+rVV10. Each value is one local removal from the lowest structure that a search found, with ligands from within 5 Å. What stays behind was only relaxed, so a value is an upper bound, and can jump by several eV between members with the atom that was within reach and how well its hole heals. All the methods share those structures, so their agreement doesn't make such a jump a trend in etching. None has been checked against a measurement. RPBE, rev-vdW-DF2 and HSE06 are single points on the r²SCAN+rVV10 structures and lattice, and of those only rev-vdW-DF2 has dispersion. The cell keeps the untreated lattice, so a modified layer can be strained. Energies have no zero-point, thermal or spin–orbit terms, and none is a barrier."], "members": [{"member": "3.0 per nm², or 1/4 for each (1×1) cell of the unreconstructed face", "note": "Bonds cut: 3 Al–N and 2 Al–Br. It had 1 of its 3 ligands, and took 2 from other atoms.", "r²SCAN+rVV10": 5.94, "RPBE": 3.4, "rev-vdW-DF2": 5.36, "HSE06": 4.97}, {"member": "6.0 per nm², or 1/2 for each (1×1) cell of the unreconstructed face", "note": "Bonds cut: 3 Al–N and 2 Al–Br. It had 1 of its 3 ligands, and took 2 from other atoms. With the rest in its lowest known form it would be 4.12 eV in r²SCAN+rVV10.", "r²SCAN+rVV10": 4.41, "RPBE": 1.78, "rev-vdW-DF2": 3.85, "HSE06": 3.44}, {"member": "9.0 per nm², or 3/4 for each (1×1) cell of the unreconstructed face", "note": "Bonds cut: 1 Al–N. It had 3 of its 3 ligands already. With the rest in its lowest known form it would be 0.99 eV in r²SCAN+rVV10.", "r²SCAN+rVV10": 1.36, "RPBE": -0.03, "rev-vdW-DF2": 1.15, "HSE06": 0.65}], "agreement": {"margin": 0.03, "all methods": {"on_each_member's_sign": {"agree": 2, "disagree": 0, "too_close_to_tell": 1}, "on_each_pair's_order": {"agree": 3, "disagree": 0}}, "RPBE against r²SCAN+rVV10": {"on_each_member's_sign": {"agree": 2, "disagree": 0, "too_close_to_tell": 1}, "on_each_pair's_order": {"agree": 3, "disagree": 0}, "mean_difference": -2.19, "mean_absolute_difference_as_percent_of_the_mean_size": 56.0, "mean_absolute_difference_in_changes_between_members_as_percent_of_their_mean_size": 27.1}, "rev-vdW-DF2 against r²SCAN+rVV10": {"on_each_member's_sign": {"agree": 3, "disagree": 0}, "on_each_pair's_order": {"agree": 3, "disagree": 0}, "mean_difference": -0.45, "mean_absolute_difference_as_percent_of_the_mean_size": 11.5, "mean_absolute_difference_in_changes_between_members_as_percent_of_their_mean_size": 8.1}, "HSE06 against r²SCAN+rVV10": {"on_each_member's_sign": {"agree": 3, "disagree": 0}, "on_each_pair's_order": {"agree": 3, "disagree": 0}, "mean_difference": -0.883, "mean_absolute_difference_as_percent_of_the_mean_size": 22.6, "mean_absolute_difference_in_changes_between_members_as_percent_of_their_mean_size": 5.7}}}]}